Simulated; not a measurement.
{"material": "I4/mmm MoSi₂(001) on Fm-3m BaTe(100)", "family": "metals on semiconductors and insulators", "design": {"substrate": "BaTe", "film": "MoSi2", "fit": 1}, "method": "One abrupt interface between two stoichiometric slabs in vacuum, at 0 K, with the film strained to the substrate. Indices are on the axes of each space group's standard setting. Each crystal was relaxed beforehand in r²SCAN+rVV10 in VASP. The learned potential PET-MAD ranked its faces and endings, and with D3 chose the arrangement, and but for magnetic metals and some other magnets set the film's thinning and inner displacements and each slab's far face, which DFT holds as they are. r²SCAN+rVV10 in our DFT code (PAW, 480 eV, dipole correction) relaxed up to 6 Å on each side of the interface, and the same atoms of each slab alone, for up to three pairs of endings. The values are those of the pair with the highest work of separation less the cost of its two cuts, which is the potential's less what the bare slabs gain in DFT. Band edges are those of the unstrained bulk crystals in HSE06, plus any spin–orbit shift from r²SCAN in VASP, lined up by the atoms' potentials in each slab's middle, and followed to the interface along any field there.", "check_against_measurements": {"summary": "The barriers were compared with published measurements on 249 pairs, whatever face was measured and with a pair's two barriers related by its measured gap, and were 0.45 eV off for electrons and 0.53 for holes (root mean square), with the largest misses on wide gaps. Their differences between two substrates under one metal beat predicting none, though for electrons only narrowly without the gaps of over 5 eV, but those between two metals on one substrate didn't: they were 0.44 eV off against 0.38, though 70% of those measured at 0.2 eV or more had the right sign. The works were compared with those of 62 pairs, mostly from liquid drops on ceramics or glass and then raised by 28% (the median by which the solid metals' calculated surface energies exceed their liquids' measured surface tensions), and were 0.76 J/m² too high on average, most of all on nitrides, SiC and diamond, and their differences were worse than predicting none (1.04 against 0.54 J/m²). The dipole is unchecked. Where two metals' barriers were calculated to differ by 0.65 eV or more, the measured difference was typically a third of that, so a ranking of metals is the calculation's, and may not hold in real contacts. The 25 electron barriers that were calculated at 0.6 eV or less, with 1.5 eV or more for holes, were 0.5 eV too low on average. About a fifth of the library was added after this comparison: most of its magnets, ordered alloys and semimetals, every crystal of over 24 atoms, and those with Pr, Nd or a noble gas. Eleven electron barriers with those metals, seven of them Cr's, were then 0.77 eV off, or 0.43 without Cr on BN, which was 2.2 eV too low. Three more were stopped unfinished.", "properties": {"electron barrier": {"bar": "missed, with an error in a change of substrate of 0.63 eV, against a bar of 0.40 and 1.31 for predicting no change", "least_change_taken_as_resolved": "0.65 eV"}, "hole barrier": {"bar": "missed, with an error in a change of substrate of 0.80 eV, against a bar of 0.40 and 1.71 for predicting no change", "least_change_taken_as_resolved": "0.8 eV"}}, "failed": {"a barrier's change between two metals on one substrate": "an error of 0.44 eV, against a bar of 0.40 and 0.38 for predicting no change", "work of separation": "an error in a change of 1.04 J/m², against a bar of 0.45 and 0.54 for predicting no change"}}, "known_limit": "Against measurements of liquid metals on crystals with a gap, this method's works of separation did worse than predicting no change. They are those of ideal, clean faces, and can be many times the measured ones, above all on diamond, SiC and nitrides. Our DFT code often warns that a k-mesh, which is shifted off Γ, lacks the crystal's symmetry. For 107 bulk crystals with that warning, the HSE06 gaps were within 0.1 eV of VASP's. Its effect on the slabs is untested.", "warnings": ["Nothing tests how far the two crystals would react in time, or whether this interface could be grown. Other faces, endings or oxygen contents can give very different values."], "substrate": {"formula": "BaTe", "space_group": "Fm-3m", "lattice_lengths_A": [7.02, 7.02, 7.02], "face": "(100)", "cells_in_the_ending": 1, "outer_planes_before_relaxing": "BaTe, BaTe at 3.5 Å", "on_the_relaxed_bare_face": "each element's outermost atom lies at a depth of 0.0 Å for Te and 0.1 Å for Ba", "hse06_gap_eV": 2.04, "r2scan_rvv10_gap_without_spin_orbit_coupling_eV": 1.92, "spin_orbit_coupling_included": true, "bare_ionisation_energy_eV": 4.57, "bare_electron_affinity_eV": 2.53}, "film": {"formula": "MoSi2", "space_group": "I4/mmm", "lattice_lengths_A": [3.198, 3.198, 7.817], "face": "(001)", "cells_in_the_ending": 1, "outer_planes_before_relaxing": "Si, Mo at 1.3 Å, Si at 2.6 Å", "on_the_relaxed_bare_face": "each element's outermost atom lies at a depth of 0.0 Å for Si and 1.2 Å for Mo", "note": "The lattice lengths are the unstrained crystal's, and the bare levels the strained film's.", "bare_work_function_eV": 4.61}, "fit": "5 cells of MoSi₂(001) on 2 of BaTe(100), with [2-10] along [001], in 49.3 Å² and 69 atoms; the film is strained by −1.8% and −1.8% in the plane and +1.0% along its normal", "values": {"electron_barrier_eV": 0.8, "hole_barrier_eV": 1.25, "work_of_separation_J_per_m2": 0.85, "shortest_distance_across_A": 2.68, "interface_dipole_eV": 1.28}, "standard_errors": {}, "definitions": {"electron_barrier_eV": "The substrate's conduction edge less the Fermi level.", "hole_barrier_eV": "The Fermi level less the substrate's valence edge.", "work_of_separation_J_per_m2": "The energy to part the interface into two relaxed slabs, with the film still strained.", "shortest_distance_across_A": "The shortest distance between an atom of the substrate and one of the film.", "interface_dipole_eV": "How far joining raises the film's levels against the substrate's, from where a common vacuum level puts them."}, "search": ["the learned potential PET-MAD, with D3's dispersion, relaxed 32 placings, and has a work of separation of 0.74 J/m² for this one", "BaTe ends, before relaxing and in one cell of its face, in BaTe, BaTe at 3.5 Å", "MoSi₂ ends, before relaxing and in one cell of its face, in Si, Mo at 1.3 Å, Si at 2.6 Å"], "other_endings": [], "bonding": "shortest distance across 2.68 Å (Si–Te, the film's atom first); contacts within 1.17 times their covalent radii and 0.7 Å of both atoms' shortest: Si–Te 2.0 per nm² at 2.68 Å, Si–Ba 8.1 per nm² at 3.30 Å", "structure": {"cell_A": [[4.964, 4.964, 0.0], [-4.964, 4.964, 0.0], [0.0, 0.0, 44.8]], "symbols": "Ba Te Ba Te Ba Te Ba Te Ba Te Ba Te Ba Te Ba Te Ba Te Ba Te Ba Te Ba Te Si Mo Si Si Mo Si Si Mo Si Si Mo Si Si Mo Si Si Mo Si Si Mo Si Si Mo Si Si Mo Si Si Mo Si Si Mo Si Si Mo Si Si Mo Si Si Mo Si Si Mo Si", "substrate_atoms": 24, "positions_from_the_learned_potential_A": [[-2.48, 7.45, 7.15], [0.0, 0.0, 7.07], [-4.96, 4.97, 10.55], [2.49, 2.49, 10.57], [2.48, 2.48, 14.07], [0.0, 0.0, 14.07], [0.0, 0.0, 17.58], [2.48, 2.48, 17.58], [-2.48, 7.44, 21.07], [-0.0, 9.92, 21.09], [-0.02, 9.91, 24.58], [-2.5, 7.42, 24.46], [-2.48, 2.49, 7.15], [0.0, 4.97, 7.07], [0.01, 4.97, 10.55], [-2.48, 2.49, 10.57], [2.48, 7.45, 14.07], [-0.0, 4.96, 14.07], [0.0, 4.96, 17.58], [2.48, 7.45, 17.58], [2.48, 7.44, 21.08], [-0.0, 4.96, 21.09], [-0.02, 4.93, 24.57], [2.46, 7.42, 24.74], [2.47, 7.44, 37.73], [-3.49, 4.46, 36.45], [2.47, 7.44, 35.2], [3.46, 5.45, 33.89], [2.47, 7.44, 32.6], [-3.49, 4.46, 31.3], [2.47, 7.44, 29.98], [-3.5, 4.46, 28.71], [2.47, 7.44, 27.42], [0.49, 1.48, 37.73], [-0.51, 3.47, 36.45], [0.49, 1.48, 35.2], [-3.49, 4.46, 33.89], [0.48, 1.48, 32.6], [-0.51, 3.47, 31.3], [0.47, 1.49, 30.0], [-0.51, 3.47, 28.71], [0.52, 1.54, 27.47], [1.48, 4.46, 37.73], [0.49, 6.45, 36.45], [1.48, 4.46, 35.2], [2.47, 2.47, 33.89], [1.47, 4.46, 32.6], [0.48, 6.44, 31.3], [1.48, 4.47, 30.0], [0.48, 6.44, 28.71], [1.53, 4.42, 27.47], [-0.51, 8.43, 37.73], [3.46, 5.45, 36.45], [-0.51, 8.43, 35.2], [0.48, 6.45, 33.89], [-0.51, 8.43, 32.6], [3.46, 5.45, 31.3], [-0.5, 8.43, 30.0], [3.46, 5.45, 28.71], [-0.55, 8.37, 27.47], [-1.5, 5.45, 37.73], [2.47, 2.47, 36.45], [-1.5, 5.45, 35.2], [-0.51, 3.47, 33.89], [-1.5, 5.45, 32.6], [2.47, 2.47, 31.32], [-1.51, 5.44, 30.0], [2.47, 2.47, 28.81], [-1.56, 5.5, 27.47]], "relaxed_positions_A": [[-2.48, 7.45, 7.15], [0.0, 0.0, 7.07], [-4.96, 4.97, 10.55], [2.49, 2.49, 10.57], [2.48, 2.48, 14.07], [0.0, 0.0, 14.07], [0.0, 0.0, 17.58], [2.48, 2.48, 17.58], [-2.49, 7.44, 21.08], [-0.0, 9.92, 21.09], [-0.01, 9.92, 24.6], [-2.49, 7.44, 24.47], [-2.48, 2.49, 7.15], [0.0, 4.97, 7.07], [0.01, 4.97, 10.55], [-2.48, 2.49, 10.57], [2.48, 7.45, 14.07], [0.0, 4.96, 14.07], [0.0, 4.96, 17.58], [2.48, 7.45, 17.58], [2.48, 7.44, 21.08], [-0.0, 4.96, 21.09], [-0.01, 4.95, 24.6], [2.47, 7.44, 24.71], [2.47, 7.44, 37.77], [-3.48, 4.46, 36.49], [2.47, 7.44, 35.24], [3.46, 5.45, 33.92], [2.47, 7.44, 32.64], [-3.48, 4.46, 31.33], [2.47, 7.44, 30.0], [-3.47, 4.47, 28.7], [2.47, 7.44, 27.39], [0.49, 1.48, 37.77], [-0.51, 3.46, 36.49], [0.49, 1.48, 35.24], [-3.49, 4.46, 33.92], [0.48, 1.48, 32.64], [-0.51, 3.46, 31.33], [0.47, 1.47, 30.01], [-0.5, 3.45, 28.7], [0.52, 1.52, 27.47], [1.48, 4.46, 37.77], [0.49, 6.44, 36.49], [1.48, 4.46, 35.24], [2.47, 2.47, 33.92], [1.48, 4.46, 32.64], [0.48, 6.45, 31.33], [1.47, 4.47, 30.01], [0.47, 6.46, 28.7], [1.51, 4.42, 27.47], [-0.5, 8.43, 37.77], [3.47, 5.45, 36.49], [-0.51, 8.43, 35.24], [0.48, 6.44, 33.92], [-0.51, 8.43, 32.64], [3.46, 5.45, 31.33], [-0.5, 8.44, 30.01], [3.45, 5.44, 28.7], [-0.55, 8.39, 27.47], [-1.5, 5.45, 37.77], [2.47, 2.47, 36.49], [-1.5, 5.45, 35.24], [-0.51, 3.46, 33.92], [-1.5, 5.45, 32.64], [2.47, 2.47, 31.34], [-1.49, 5.44, 30.01], [2.47, 2.47, 28.83], [-1.54, 5.49, 27.47]], "largest_force_eV_per_A": 0.023}, "run_times": ["structure search with the learned potential PET-MAD and D3 (69 atoms): 115 s on 16 vCPUs (Intel Xeon).", "r²SCAN+rVV10 potentials and edges of a bulk crystal in our DFT code (2 atoms): 9 s on 16 vCPUs (AMD EPYC).", "HSE06 band edges of a bulk crystal in our DFT code (2 atoms): 9 s on 16 vCPUs (AMD EPYC).", "r²SCAN+rVV10 relaxation of a slab in our DFT code, 3 runs (24 to 69 atoms): 24 to 201 s each on 16 vCPUs (AMD EPYC, Intel Xeon).", "r²SCAN+rVV10 single point of a slab in our DFT code, 3 runs (24 to 69 atoms): 35 to 197 s each on 16 vCPUs (AMD EPYC, Intel Xeon)."]}